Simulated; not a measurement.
{"reaction": "Pt(CH3)2(cod) + SiH2 → Pt(SiH2CH3)(CH3)(cod)", "what": "Insertion in the gas: SiH2 inserts into the Pt–CH3 bond.", "abbreviations": {"cod": "1,5-cyclooctadiene, C8H12"}, "about": "One reaction of two uncharged molecules in the gas. The first is a precursor for atomic layer or chemical vapour deposition, a fragment of one or the product of its earlier exchanges, and the other a co-reactant, etchant, by-product or radical that it may meet. Such reactions run where doses overlap, and are only analogues of those on a surface. The reaction was listed by rule, so the same pair may react faster in another way, and its molecules may never have been made. Each is taken as a monomer, though some, such as BH3 and many of Al's, dimerise. Formulas show which atoms are joined, and no multiple bonds.", "method": {"program": "PySCF 2.15.1, in Gaussian basis sets with density fitting. Elements beyond Kr have scalar-relativistic core potentials, and lighter ones no relativity.", "search": "The learned potential OrbMol-v2 searched each molecule's shapes, conformers and spins. It sought the path from random guesses with the bonds half made, and by drawing the free molecules together, and followed each saddle down on both sides. Isomers of one complex are taken to interconvert freely.", "structures": "The lowest few forms of each molecule and the lowest path's saddles were relaxed in ωB97X-D3(BJ), in def2-TZVP with def2-SVP on C and H. So were that path's intermediates, and the reactants' complex and the deepest one where the potential binds them by over 34 kJ/mol, in one whole spin. That functional also gave the harmonic vibrations (by finite differences), the dipoles, the Mayer bond orders and the Hirshfeld charges, whose free atoms are spherical, spin-restricted Hartree–Fock ones.", "energies": "Single points on those structures in def2-TZVPD, with no counterpoise correction. ωB97M-V is the main method, and each molecule has the spin that is lowest in it. Open shells are unrestricted, and so is a singlet saddle, pair's complex or molecule with a partly filled d shell, where ωB97X-D3(BJ) finds that lower. Those states were tested for stability only in that functional, from which the others start. The d⁰ molecules of Cr, Ru and Os were tested too, unless a doubt says otherwise, but are taken as open shells only where all four functionals prefer that by 8 kJ/mol or more, since exact exchange favours it. Other singlet molecules are restricted and untested. r²SCAN has no exact exchange, and usually puts barriers too low. Spin–orbit coupling is left out, but for the levels of free O, OH and halogen atoms, which are from separate first-order PBE0 runs in our DFT code.", "thermal_terms": "Ideal gases at 1 bar, of rigid rotors with unscaled harmonic vibrations, each in one conformer. The entropy of modes under about 100 cm⁻¹ is damped by Grimme's formula. All the methods share these terms.", "rates": "Transition-state theory from the free reactants over each saddle, with Eckart's tunnelling. That is in series with their meeting, as hard spheres 5 Å across, and with the products' parting, by detailed balance with such a meeting (or for a single product, with its falling apart at kT/h). They're forward rates, in the limit of high pressure, with any complex in a steady state. An error of 10 kJ/mol changes one eightfold at 300 °C. The shared entropies' error can be tenfold too, and isn't in the spread."}, "known_errors": ["Against measurements on small molecules, ωB97M-V missed three of our five marks. Its reaction enthalpies are off by 7 kJ/mol on average (8%) in 27 cases with no transition metal, which passed, and by 20 (24%) in 14 with one, which missed. Its 16 rates of abstraction are off threefold on average, which passed. Its 12 other rates are off twentyfold, and their changes between like cases by 106%, which missed. The worst are its only two of transition metals: Ti(NMe2)4 with NH3 is ten million times too slow, for no known reason, and Fe(CO)4 with H2, which changes spin, 20,000 times too fast. Its 20 activation energies are off by 7 kJ/mol (42%), which missed. In that order CCSD(T), which lacks that Ti case, is off by 6%, 16%, elevenfold, eightfold and 21%. Four more cases have no calculated rate. Nearly all the rates are of silanes and germanes, and none is of Mo, W, Ru, Rh or Ir, nor of an exchange between centres, a silylation, an addition to an oxo or a transfer of O.", "In 47 random cases with a rate, most of them small, a separate search from other random starts gave one over ten times higher in 1 (2%), by 300,000 times, and over ten times lower in 2.", "DFT refines only the potential's lowest saddle for a stage, unless that fails. "], "molecules": {"Pt(CH3)2(cod)": {"spin": "singlet", "reacting_bonds": ["Pt–C 2.06 Å, order 0.93"], "charges_e": ["Pt +0.36"], "dipole_D": 3.82, "symmetry_number": 2}, "SiH2": {"spin": "singlet", "dipole_D": 0.27, "symmetry_number": 2}, "Pt(SiH2CH3)(CH3)(cod)": {"spin": "singlet", "reacting_bonds": ["Pt–Si 2.31 Å, order 0.93", "Si–C 1.88 Å, order 1.10"], "charges_e": ["Pt +0.24", "Si +0.15"], "dipole_D": 4.71, "symmetry_number": 1}}, "the_parted_bond_in_the_product": "Pt–C 3.52 Å, order 0.00", "reaction_enthalpy_at_298_K_kJ_mol": {"ωB97M-V": -313.8, "PW6B95-D3(BJ)": -322.3, "PBE0-D3(BJ)": -330.4, "r²SCAN-D4": -333.3, "range": "19.5 kJ/mol, 6% of their mean size", "signs": "agree"}, "of_which_zero_point_kJ_mol": 15.4, "reaction_entropy_at_298_K_J_mol_K": -151.0, "ωB97M-V_reaction_free_energy_at_1_bar_kJ_mol": {"100 °C": -256.9, "200 °C": -241.0, "300 °C": -225.2, "400 °C": -209.4}, "paths": [{"whole_spin": "singlet", "tries": 80, "path": "The lowest found. A lower one may exist.", "stages": [{"no_barrier": "On the potential the free reactants can fall together into the product with no barrier. ωB97X-D3(BJ) single points at 23 places on that approach, from +4 to -360 kJ/mol over those molecules in their lowest spins, show none over 4 kJ/mol, though one between two of them wouldn't show, and that functional and basis tend to bind more than ωB97M-V does."}]}], "rates": {"no_saddle": "The methods enter only by the reaction's free energy, so their agreement says nothing of the rate's error.", "°C": [100, 200, 300, 400], "log10_rate_constant_cm3_per_molecule_and_s": {"hard spheres": [-9.4, -9.3, -9.3, -9.2]}, "ωB97M-V_log10_chance_per_collision": [0.0, 0.0, 0.0, 0.0], "ωB97M-V_limited_at_300_°C_by": "the reactants' meeting, so this is only a ceiling, and the need to line up can make the real rate far lower"}, "doubts": ["A single product has to lose its energy in collisions, so at a reactor's low pressure the rate can be far lower, or the product may fall apart in another way."], "run_times": ["search over shapes, conformers and spins, with the learned potential OrbMol-v2, 2 runs (29 to 32 atoms): 180 to 206 s each on 16 vCPUs (AMD EPYC).", "ωB97X-D3(BJ) relaxations and vibrations, and single points in four functionals, in PySCF (29 atoms): 2,460 s on 8 vCPUs (AMD EPYC).", "search over shapes, conformers and spins, with the learned potential OrbMol-v2 (3 atoms): 13 s on 4 vCPUs (Intel Xeon).", "ωB97X-D3(BJ) relaxations and vibrations, and single points in four functionals, in PySCF (3 atoms): 13 s on 4 vCPUs (AMD EPYC).", "ωB97X-D3(BJ) relaxations and vibrations, and single points in four functionals, in PySCF (32 atoms): 3,582 s on 16 vCPUs (AMD EPYC).", "search for a reaction's path, with the learned potential OrbMol-v2 (32 atoms): 1,499 s on 16 vCPUs (AMD EPYC).", "ωB97X-D3(BJ) single points along a path, in PySCF (32 atoms): 1,108 s on 16 vCPUs (AMD EPYC).", "ωB97X-D3(BJ) relaxation of a complex, its vibrations, and single points in four functionals, in PySCF (32 atoms): 4,932 s on 16 vCPUs (AMD EPYC)."]}